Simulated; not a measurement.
{"material": "I-42d CuInSe₂(103) on I-42d AgGaS₂(103)", "family": "junctions of semiconductors and insulators", "design": {"substrate": "AgGaS2", "film": "CuInSe2", "fit": 1}, "method": "One abrupt interface between two stoichiometric slabs in vacuum, at 0 K, with the film strained to the substrate. Indices are on the axes of each space group's standard setting. Each crystal was relaxed beforehand in r²SCAN+rVV10 in VASP. The learned potential PET-MAD ranked its faces and endings, and with D3 chose the arrangement, and but for magnetic metals and some other magnets set the film's thinning and inner displacements and each slab's far face, which DFT holds as they are. r²SCAN+rVV10 in our DFT code (PAW, 480 eV, dipole correction) relaxed up to 6 Å on each side of the interface, and the same atoms of each slab alone, for up to three pairs of endings. The values are those of the pair with the highest work of separation less the cost of its two cuts, which is the potential's less what the bare slabs gain in DFT. Band edges are those of the unstrained bulk crystals in HSE06, plus any spin–orbit shift from r²SCAN in VASP, lined up by the atoms' potentials in each slab's middle, and followed to the interface along any field there.", "check_against_measurements": {"summary": "The valence offsets were compared with published measurements on 103 pairs, whatever face was measured, and the conduction offsets on 40, many of them derived from measured gaps. They were 0.91 and 0.93 eV off (root mean square). Half of the valence offsets were within 0.38 eV, but 19 missed by over 1 eV, and the worst by 3.9 eV. Sorted afterwards, those with a face that is said to be made neutral by a partly filled plane, or with a warning of a field, did no better than predicting no change, and those with a gap of over 6 eV were about 1.2 eV off. The work and the dipole are unchecked. About a fifth of the library was added after this comparison: most of its magnets, ordered alloys and semimetals, every crystal of over 24 atoms, and those with Pr, Nd or a noble gas.", "properties": {"valence offset": {"bar": "missed, with a mean error in a change of 0.92 eV, against a bar of 0.35 and 1.76 for predicting no change", "least_change_taken_as_resolved": "0.95 eV"}, "conduction offset": {"bar": "missed, with a mean error in a change of 0.70 eV, against a bar of 0.35 and 1.42 for predicting no change", "least_change_taken_as_resolved": "0.95 eV"}}}, "known_limit": "Our DFT code often warns that a k-mesh, which is shifted off Γ, lacks the crystal's symmetry. For 107 bulk crystals with that warning, the HSE06 gaps were within 0.1 eV of VASP's. Its effect on the slabs is untested.", "warnings": ["Nothing tests how far the two crystals would react in time, or whether this interface could be grown. Other faces, endings or oxygen contents can give very different values."], "caution": "Some of these results are doubtful; see the notes after them.", "substrate": {"formula": "AgGaS2", "space_group": "I-42d", "lattice_lengths_A": [5.735, 5.735, 10.313], "face": "(103)", "cells_in_the_ending": 1, "outer_planes_before_relaxing": "S, Ga at 0.5 Å, S at 0.8 Å, Ga at 1.2 Å", "on_the_relaxed_bare_face": "each element's outermost atom lies at a depth of 0.0 Å for S, 1.2 Å for Ga and 2.0 Å for Ag", "hse06_gap_eV": 2.27, "r2scan_rvv10_gap_without_spin_orbit_coupling_eV": 1.56, "spin_orbit_coupling_included": true, "bare_ionisation_energy_eV": 7.13, "bare_electron_affinity_eV": 4.86}, "film": {"formula": "CuInSe2", "space_group": "I-42d", "lattice_lengths_A": [5.786, 5.786, 11.613], "face": "(103)", "cells_in_the_ending": 1, "outer_planes_before_relaxing": "Cu, Se at 0.4 Å, Cu at 0.8 Å, Se at 1.3 Å", "on_the_relaxed_bare_face": "each element's outermost atom lies at a depth of 0.0 Å for Se, 1.0 Å for Cu and 2.1 Å for In", "note": "The lattice lengths are the unstrained crystal's, and the bare levels the strained film's.", "hse06_gap_eV": 0.74, "r2scan_rvv10_gap_without_spin_orbit_coupling_eV": 0.03, "spin_orbit_coupling_included": true, "bare_ionisation_energy_eV": 5.71, "bare_electron_affinity_eV": 4.97}, "fit": "1 cell of CuInSe₂(103) on 1 of AgGaS₂(103), with [010] along [010], in 57.5 Å² and 120 atoms; the film is strained by −0.9% and −4.0% in the plane and +2.1% along its normal", "values": {"valence_offset_eV": 0.74, "conduction_offset_eV": -0.79, "work_of_separation_J_per_m2": 1.52, "shortest_distance_across_A": 2.27, "interface_dipole_eV": -0.67, "alignment": "straddling (type I), with the lower conduction edge in CuInSe₂ and the higher valence edge in CuInSe₂"}, "standard_errors": {}, "definitions": {"valence_offset_eV": "The film's valence edge less the substrate's.", "conduction_offset_eV": "The film's conduction edge less the substrate's.", "work_of_separation_J_per_m2": "The energy to part the interface into two relaxed slabs, with the film still strained.", "shortest_distance_across_A": "The shortest distance between an atom of the substrate and one of the film.", "interface_dipole_eV": "How far joining raises the film's levels against the substrate's, from where a common vacuum level puts them."}, "search": ["the learned potential PET-MAD, with D3's dispersion, relaxed 128 placings of 4 pairs of endings, and has a work of separation of 1.53 J/m² for this one", "AgGaS₂ ends, before relaxing and in one cell of its face, in S, Ga at 0.5 Å, S at 0.8 Å, Ga at 1.2 Å", "CuInSe₂ ends, before relaxing and in one cell of its face, in Cu, Se at 0.4 Å, Cu at 0.8 Å, Se at 1.3 Å"], "other_endings": ["in the same DFT with CuInSe₂ ending in Se, In at 0.3 Å, Se at 0.7 Å, In at 1.1 Å, which ranks 0.16 J/m² behind: valence offset +0.70 eV, conduction offset −0.83 eV, dipole −0.54 eV and work of separation 1.36 J/m², with a bare ionisation energy of 5.89 eV for CuInSe₂ and Se–Ga nearest across (its joined cell's furthest atom, of In, moved 0.30 Å)", "in the same DFT with AgGaS₂ ending in Ag, S at 0.4 Å, AgS at 0.9 Å, Ga at 1.5 Å and CuInSe₂ ending in Se, In at 0.3 Å, Se at 0.7 Å, In at 1.1 Å, which ranks 0.16 J/m² behind: valence offset +0.71 eV, conduction offset −0.82 eV, dipole +0.00 eV and work of separation 1.36 J/m², with a bare ionisation energy of 6.60 eV for AgGaS₂, a bare ionisation energy of 5.89 eV for CuInSe₂ and Se–Ga nearest across (its joined cell's furthest atom, of In, moved 0.21 Å)"], "bonding": "shortest distance across 2.27 Å (Cu–S, the film's atom first); contacts within 1.17 times their covalent radii and 0.7 Å of both atoms' shortest: Cu–S 5.2 per nm² at 2.27–2.29 Å, Se–Ga 3.5 per nm² at 2.41–2.42 Å, In–S 1.7 per nm² at 2.50 Å", "structure": {"cell_A": [[5.735, 0.0, 0.0], [-2.867, 10.029, 0.0], [0.0, 0.0, 60.48]], "symbols": "Ag S Ag S Ga S Ga S Ag S Ag S Ga S Ga S Ag S Ag S Ga S Ga S Ag S Ag S Ga S Ga S Ag S Ag S Ga S Ga S Ag S Ag S Ga S Ga S Ag S Ag S Ga S Ga S Ag S Ag S Ga S Ga S Se In Se In Se Cu Se Cu Se In Se In Se Cu Se Cu Se In Se In Se Cu Se Cu Se In Se In Se Cu Se Cu Se In Se In Se Cu Se Cu Se In Se In Se Cu Se Cu Se In Se In Se Cu Se Cu", "substrate_atoms": 64, "positions_from_the_learned_potential_A": [[-0.14, 9.1, 7.84], [-1.93, 7.72, 7.19], [-0.54, 5.86, 8.13], [4.3, 3.57, 7.64], [-0.43, 2.17, 8.89], [4.55, 0.06, 9.0], [2.92, 8.09, 9.18], [1.43, 6.39, 9.69], [3.07, 4.34, 9.72], [1.23, 2.53, 10.36], [2.74, 0.53, 10.79], [-1.47, 8.45, 11.02], [0.03, 6.78, 11.45], [-1.25, 4.91, 11.82], [-0.0, 3.06, 12.22], [4.3, 1.33, 12.69], [2.87, 9.28, 12.94], [1.22, 7.39, 13.31], [2.87, 5.49, 13.68], [1.43, 3.42, 13.94], [2.87, 1.71, 14.42], [-1.22, 9.85, 14.79], [0.0, 7.95, 15.15], [-1.43, 6.25, 15.63], [0.0, 4.17, 15.89], [4.08, 2.28, 16.26], [0.0, 0.38, 16.63], [1.43, 8.33, 16.89], [2.87, 6.63, 17.37], [1.65, 4.74, 17.73], [2.87, 2.84, 18.1], [1.43, 1.14, 18.58], [0.0, 9.09, 18.84], [-1.65, 7.2, 19.21], [-0.0, 5.3, 19.58], [4.3, 3.22, 19.83], [0.0, 1.52, 20.31], [1.65, 9.65, 20.68], [2.87, 7.76, 21.05], [1.43, 6.06, 21.53], [2.87, 3.98, 21.79], [1.22, 2.08, 22.16], [2.87, 0.19, 22.53], [-1.43, 8.14, 22.78], [-0.0, 6.44, 23.26], [-1.22, 4.54, 23.63], [-0.0, 2.65, 24.0], [4.3, 0.95, 24.48], [2.87, 8.9, 24.74], [1.21, 7.03, 25.11], [2.81, 5.1, 25.4], [1.42, 3.03, 25.74], [2.88, 1.34, 26.21], [-1.21, 9.48, 26.58], [-0.01, 7.58, 26.96], [-1.49, 5.88, 27.35], [0.01, 3.88, 27.66], [4.11, 1.96, 28.04], [5.67, 0.01, 28.38], [1.4, 7.96, 28.75], [2.88, 6.22, 29.14], [1.6, 4.34, 29.58], [2.86, 2.43, 29.88], [1.63, 0.53, 30.25], [4.14, 2.09, 53.29], [-0.46, 3.95, 52.23], [-1.58, 6.28, 52.52], [-0.36, 8.07, 51.22], [1.41, 0.29, 51.56], [3.1, 2.09, 51.19], [1.61, 4.01, 50.65], [3.09, 5.97, 50.4], [1.58, 7.71, 49.61], [-2.83, 9.96, 49.41], [4.11, 1.84, 48.98], [0.1, 3.74, 48.57], [-1.44, 5.8, 48.28], [0.06, 7.6, 47.75], [-1.25, 9.57, 47.34], [2.95, 1.48, 46.93], [1.42, 3.24, 46.42], [2.93, 5.31, 46.1], [1.27, 7.26, 45.69], [2.93, 9.2, 45.29], [4.29, 1.24, 44.96], [0.08, 3.01, 44.45], [-1.25, 4.95, 44.05], [0.08, 6.89, 43.64], [-1.44, 8.65, 43.14], [2.93, 0.69, 42.81], [1.27, 2.64, 42.4], [2.93, 4.58, 42.0], [1.43, 6.65, 41.67], [2.95, 8.42, 41.16], [4.49, 0.33, 40.76], [0.08, 2.27, 40.35], [4.29, 4.04, 39.85], [0.06, 6.1, 39.53], [-1.6, 8.05, 39.12], [0.06, 9.99, 38.71], [1.43, 2.03, 38.39], [2.95, 3.8, 37.88], [1.62, 5.74, 37.48], [2.95, 7.68, 37.07], [1.42, 9.45, 36.56], [0.06, 1.49, 36.24], [4.14, 3.45, 35.83], [0.04, 5.41, 35.44], [-1.43, 7.51, 35.11], [0.09, 9.29, 34.57], [1.64, 1.22, 34.21], [2.97, 3.17, 33.74], [1.38, 4.91, 33.28], [2.9, 6.98, 33.0], [1.3, 8.96, 32.54], [0.08, 0.89, 32.17], [4.31, 2.96, 31.75], [0.08, 4.76, 31.2], [-1.31, 6.72, 30.92], [0.07, 8.7, 30.45]], "relaxed_positions_A": [[-0.14, 9.1, 7.84], [-1.93, 7.72, 7.19], [-0.54, 5.86, 8.13], [4.3, 3.57, 7.64], [-0.43, 2.17, 8.89], [4.55, 0.06, 9.0], [2.92, 8.09, 9.18], [1.43, 6.39, 9.69], [3.07, 4.34, 9.72], [1.23, 2.53, 10.36], [2.74, 0.53, 10.79], [-1.47, 8.45, 11.02], [0.03, 6.78, 11.45], [-1.25, 4.91, 11.82], [-0.0, 3.06, 12.22], [4.3, 1.33, 12.69], [2.87, 9.28, 12.94], [1.22, 7.39, 13.31], [2.87, 5.49, 13.68], [1.43, 3.42, 13.94], [2.87, 1.71, 14.42], [-1.22, 9.85, 14.79], [0.0, 7.95, 15.15], [-1.43, 6.25, 15.63], [0.0, 4.17, 15.89], [4.08, 2.28, 16.26], [0.0, 0.38, 16.63], [1.43, 8.33, 16.89], [2.87, 6.63, 17.37], [1.65, 4.74, 17.73], [2.87, 2.84, 18.1], [1.43, 1.14, 18.58], [0.0, 9.09, 18.84], [-1.65, 7.2, 19.21], [0.0, 5.3, 19.58], [4.3, 3.22, 19.83], [0.0, 1.52, 20.31], [1.65, 9.65, 20.68], [2.87, 7.76, 21.05], [1.43, 6.06, 21.53], [2.87, 3.98, 21.79], [1.22, 2.08, 22.16], [2.87, 0.19, 22.53], [-1.43, 8.14, 22.78], [0.0, 6.44, 23.26], [-1.22, 4.54, 23.63], [0.0, 2.65, 24.0], [4.3, 0.95, 24.48], [2.87, 8.9, 24.74], [1.2, 7.03, 25.11], [2.8, 5.1, 25.4], [1.42, 3.02, 25.74], [2.88, 1.33, 26.22], [-1.21, 9.48, 26.58], [-0.02, 7.58, 26.97], [-1.5, 5.89, 27.35], [0.01, 3.89, 27.67], [4.11, 1.95, 28.04], [5.67, 0.0, 28.39], [1.39, 7.95, 28.75], [2.87, 6.21, 29.15], [1.59, 4.33, 29.58], [2.85, 2.41, 29.89], [1.62, 0.52, 30.25], [4.14, 2.1, 53.3], [-0.46, 3.96, 52.23], [-1.58, 6.29, 52.53], [-0.36, 8.09, 51.23], [1.41, 0.3, 51.57], [3.1, 2.1, 51.19], [1.61, 4.02, 50.66], [3.09, 5.98, 50.4], [1.58, 7.72, 49.62], [-2.83, 9.98, 49.41], [4.11, 1.85, 48.99], [0.1, 3.75, 48.58], [-1.45, 5.81, 48.29], [0.05, 7.61, 47.75], [-1.25, 9.58, 47.34], [2.95, 1.49, 46.93], [1.42, 3.26, 46.43], [2.92, 5.33, 46.1], [1.27, 7.27, 45.7], [2.93, 9.21, 45.29], [4.29, 1.25, 44.97], [0.08, 3.02, 44.46], [-1.25, 4.96, 44.06], [0.08, 6.9, 43.65], [-1.45, 8.67, 43.14], [2.92, 0.71, 42.82], [1.27, 2.65, 42.41], [2.93, 4.59, 42.01], [1.42, 6.66, 41.68], [2.95, 8.43, 41.17], [4.49, 0.34, 40.77], [0.08, 2.28, 40.36], [4.29, 4.05, 39.85], [0.06, 6.12, 39.53], [-1.6, 8.06, 39.12], [0.06, 10.01, 38.72], [1.42, 2.05, 38.39], [2.95, 3.81, 37.88], [1.62, 5.76, 37.48], [2.95, 7.69, 37.07], [1.42, 9.46, 36.57], [0.06, 1.5, 36.24], [4.13, 3.46, 35.83], [0.04, 5.41, 35.45], [-1.42, 7.51, 35.12], [0.09, 9.29, 34.58], [1.65, 1.22, 34.22], [2.97, 3.17, 33.74], [1.38, 4.91, 33.28], [2.9, 6.97, 33.02], [1.3, 8.95, 32.54], [0.08, 0.88, 32.18], [4.31, 2.95, 31.75], [0.08, 4.76, 31.22], [-1.31, 6.71, 30.93], [0.06, 8.69, 30.46]], "largest_force_eV_per_A": 0.021}, "notes_on_the_results": {"warnings": ["r²SCAN all but closes CuInSe₂'s gap, so its edges are less sure."]}, "run_times": ["structure search with the learned potential PET-MAD and D3 (120 atoms): 343 s on 16 vCPUs (AMD EPYC).", "r²SCAN+rVV10 potentials and edges of a bulk crystal in our DFT code, 2 runs (8 atoms): 6 to 10 s each on 16 vCPUs (AMD EPYC).", "HSE06 band edges of a bulk crystal in our DFT code, 2 runs (8 atoms): 11 to 13 s each on 16 vCPUs (AMD EPYC).", "r²SCAN+rVV10 relaxation of a slab in our DFT code, 7 runs (56 to 120 atoms): 107 to 500 s each on 16 vCPUs (AMD EPYC, Intel Xeon).", "r²SCAN+rVV10 single point of a slab in our DFT code, 7 runs (56 to 120 atoms): 47 to 225 s each on 16 vCPUs (Intel Xeon)."]}